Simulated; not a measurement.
{"property": "local vibrational modes of a defect", "host": "Hf₀.₅Zr₀.₅O₂ in hafnia's polar orthorhombic form, with Hf and Zr in alternate (001) planes", "formula": "HfZrO4", "defect": "N on a site of O paired with Sr on a site of Hf", "symbol": "N_O–Sr_Hf", "charge": "0", "space_group_of_the_host": "Pc", "series": ["Local modes of N on a site of O paired with another defect, in Hf₀.₅Zr₀.₅O₂ in hafnia's polar orthorhombic form, with Hf and Zr in alternate (001) planes", "Local modes of N_O–Sr_Hf in Hf₀.₅Zr₀.₅O₂ in hafnia's polar orthorhombic form, with Hf and Zr in alternate (001) planes, by charge", "Local modes of N_O–Sr_Hf(0) across hosts"], "method": "Every value is calculated by DFT, and not measured, in the plane-wave PAW program VASP 6.6.1, and is in the meta-GGA r²SCAN unless it's under another method's name. The cell has 96 sites, on the lattice of r²SCAN in our DFT code, with one mean-value k-point, a cutoff of 500 eV and the PAW files Hf_sv_GW, N_GW_new, O_GW_new, Sr_sv_GW and Zr_sv_GW. Each run began with a rough one in PBEsol. The form and spin that it starts from were the lowest at this charge in HSE06, in a search of many sites, shapes and spins in our DFT code, on an earlier build, in which this charge is stable for some Fermi levels. That leaves out states whose carrier spreads into the host's bands. Such a search misses a lower form in about 4% of cases. r²SCAN relaxed that start, and moved the light atom (N#1) by ±0.02 Å along three axes. The other force constants began as the perfect supercell's in r²SCAN, with guessed springs for new bonds. Those that a local mode needs were then calculated, by further moves along it, until at least 95% of it lay along calculated moves. That analysis is by our own code. To compare methods, the screened hybrid HSE06 and the GGAs PBEsol and RPBE were each set to relax the defect in that cell, and to move it there along the highest of those modes, up to three (only the highest of a degenerate set), allowing for a small change in their shape. As a check, r²SCAN did the same in a larger cell, of 144 sites. All keep that one lattice. Each method's own would change its values. There is no dispersion term, spin–orbit coupling, temperature or zero-point expansion of the lattice.", "lab_check": "For modes of heavier atoms, r²SCAN passed a check against 45 measured lines in semiconductors, with none in an oxide. It found no mode for one. Its harmonic values of the rest were 2.0% off on average and 9% at worst, and its changes between defects in one host were 8% off, with the right sign in 269 of the 270 that were over 3%. HSE06 was about 2% off, and PBEsol and RPBE 3 to 4% too low. Over both H and heavier atoms, 45 isotope shifts were 4.6% off. Most of the measured lines were read in abstracts, reviews and tables, and no mode in a gap of the host's bands was among them.", "known_error": "In 95 defects in oxides, nitrides and other crystals with wide gaps, a cell of about twice this size changed local modes by 0.5% on average and 2.6% at most, but for one that relaxed otherwise. A 2×2×2 k-mesh changed those of about 120 defects by 0.2% on average and 3% at most. Harder PAW files at 950 eV changed 115 defects' modes by 0.5% on average and 7% at most. Moving every atom changed three defects' by at most 0.2%. A mode near a band's edge can count as local in one cell and not in another, and one can be missed if it's weakly localised, above all in a gap, or if it lies mostly on a displaced neighbour. Under 1,000 cm⁻¹ HSE06's values, which come from its forces, are now and then rough. ", "definitions": "A local mode here lies outside the perfect crystal's phonon bands (over 1% above their top, or in a gap and 2.5% clear of them), and has at least 30% of its kinetic energy on the light atoms and their neighbours. The defect's other atoms may have modes of their own, which are given apart, and only where they were calculated and lie over 2% above the bands. The point group is that of the atoms within about 3 Å of the defect, to 0.05 Å. Modes that it makes degenerate are given as one, at their mean, since the cell's shape and its k-points can split them, and can lower the point group too. Wavenumbers are harmonic unless they're called anharmonic, and are for each element's commonest isotope. Whether a mode shows in infrared absorption or Raman scattering isn't calculated. A light atom's force constants and own wavenumbers are with every other atom held, along its three principal axes, and aren't lines of a spectrum. Its quartiles are those of the wavenumbers among which its kinetic energy along that axis is shared once all atoms move. Inside the host's bands these are rough, since they rest mostly on the perfect crystal's force constants, and are no sharp lines. A small v is a vacancy.", "notes": ["In the search this charge was stable over less than 0.15 eV of Fermi levels in HSE06, so it may not occur in equilibrium."], "structure_in_r²SCAN": {"shape": "One N lies 0.96 Å from a 3-fold site of O, with 1 O at 1.39 Å, 1 Hf at 2.17 Å, 1 Zr at 2.19 Å and 1 Sr at 2.68 Å. One Sr lies 0.31 Å from a 7-fold site of Hf, with 7 O at 2.34 to 2.92 Å and 1 N at 2.68 Å. Those two atoms are 2.68 Å apart. Of the host's other atoms, these have drawn together: Hf–O from 3.28 to 2.30 Å.", "point_group": "C1", "atoms_Å": {"N#1": "0.000 0.000 0.000", "O#2": "-0.187 1.317 -0.408", "Hf#3": "-1.783 -0.050 1.235", "Zr#4": "1.079 0.203 -1.900", "Sr#5": "1.114 -2.290 0.839"}, "largest_force_left_eV/Å": 0.006}, "electrons_in_r²SCAN": {"net_spin_μB": 1, "moments_in_the_atoms'_spheres_μB": {"N#1": 0.57, "O#2": 0.12}, "least_gap_within_one_spin_at_the_k_point_eV": 2.01, "energies_of_other_net_spins_above_it_unrelaxed_eV": {"3 μB": 4.53}}, "top_of_the_host's_phonon_bands_in_r²SCAN": "784 cm⁻¹, from the force constants of a perfect cell of 144 sites. Those lack the long-range field of the longest longitudinal optical waves, which may lie higher, or in a gap. Without that field a gap among the optical bands can also close, and a mode in it then isn't listed.", "local_modes": [{"r²SCAN_wavenumber_cm⁻¹": 1012, "degeneracy": 1, "lies": "29% above the host's phonon bands", "motion": "It mainly stretches O#2–N#1.", "shares_of_its_kinetic_energy": {"N#1": 0.53, "O#2": 0.46}, "moves_for_a_longest_of_1": {"N#1": "0.06 -0.93 0.37", "O#2": "-0.15 0.81 -0.26"}, "changes_of_bonds_with_those_moves": {"N#1–O#2": 1.86, "N#1–Hf#3": -0.19, "N#1–Zr#4": 0.39, "N#1–Sr#5": -0.94}, "isotopes_in_r²SCAN": [{"change": "¹⁵N in place of ¹⁴N at N#1", "wavenumber_cm⁻¹": 994, "shift_cm⁻¹": -18.0}, {"change": "¹⁸O in place of ¹⁶O at O#2", "wavenumber_cm⁻¹": 986, "shift_cm⁻¹": -26.0}], "by_method_cm⁻¹": {"r²SCAN": 1012, "HSE06": 1088, "PBEsol": 1019, "RPBE": 992, "r²SCAN in the larger cell": 1012}, "methods'_range_as_%_of_their_mean": 9.3}], "light_atoms_in_r²SCAN": [{"atom": "N#1", "neighbours_Å": {"O#2": 1.392, "Hf#3": 2.169, "Zr#4": 2.194, "Sr#5": 2.681}, "principal_axes": [{"axis": "-0.11 -0.87 0.49", "force_constant_eV/Å²": 30.7, "own_wavenumber_cm⁻¹": 772, "quartiles_cm⁻¹": [240, 1010, 1010]}, {"axis": "-0.70 0.42 0.58", "force_constant_eV/Å²": 18.9, "own_wavenumber_cm⁻¹": 606, "quartiles_cm⁻¹": [570, 620, 690]}, {"axis": "0.71 0.28 0.65", "force_constant_eV/Å²": 6.04, "own_wavenumber_cm⁻¹": 343, "quartiles_cm⁻¹": [260, 330, 400]}]}], "bonds_by_method_Å": {"N#1–O#2": {"r²SCAN": 1.392, "HSE06": 1.371, "PBEsol": 1.384, "RPBE": 1.399, "r²SCAN in the larger cell": 1.393}}, "host_crystal": {"primitive_cell_Å": ["0.0000 5.0511 0.0000", "-0.0077 0.0000 5.0781", "5.2654 0.0000 -0.0080"], "supercell_matrices": {"96 sites": [[0, 0, 2], [1, 2, 0], [-2, 0, 1]]}}, "run_times": ["r²SCAN relaxation, force constants and local modes, in VASP, in the small cell (96 atoms): 5,680 s on 16 vCPUs (AMD EPYC).", "HSE06 relaxation and displacements, in VASP, in the small cell (96 atoms): 16,457 s on 32 vCPUs (AMD EPYC).", "PBEsol relaxation and displacements, in VASP, in the small cell (96 atoms): 2,102 s on 16 vCPUs (AMD EPYC).", "RPBE relaxation and displacements, in VASP, in the small cell (96 atoms): 2,454 s on 16 vCPUs (AMD EPYC).", "r²SCAN relaxation and displacements, in VASP, in the main cell (144 atoms): 6,541 s on 32 vCPUs (AMD EPYC).", "r²SCAN single point at another spin, in VASP, in the small cell (96 atoms): 678 s on 16 vCPUs (Intel Xeon)."]}